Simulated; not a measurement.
{"series": "Adsorption of the hydrides of group 15 on amorphous HfO₂ with 6.7 OH per nm², beyond DFT", "what_changes": "the element", "about": "These values are gathered from the members' own records, and the series may have further members that aren't given here. A pair of members is compared in the methods that have both. The methods disagree on it if two put it in opposite orders, each by more than any stated margin, and it's otherwise too close to tell if one is within that margin. Signs are counted likewise. A percentage is null where the mean size is within the margin. Agreement between methods doesn't show that they're right.", "quantities": [{"quantity": "adsorption energy, in eV", "methods_and_checks": ["Plane-wave PAW DFT, with one adsorbate in a periodic slab's cell. A learned potential proposed the poses, r²SCAN+rVV10 relaxed the best, and the other functionals took its lowest structure, which they relaxed again on metals and left as it was elsewhere, so another form may be lower in them. Each value is for the lowest structure found in which the adsorbate stays whole, counted from the clean slab and the free adsorbate, and is negative for binding. A member that reacted in every start, or in effect in its lowest structure, is missing. Reactions weren't searched for and no barrier was calculated, so a member with no remark on a lower product may be only metastable too. Members can also differ in their cell, as each one's coverage shows, and unlike surfaces in their slab's thickness and in how fully they're ended. The methods beyond DFT are single points on r²SCAN+rVV10's structures. The RPA takes the whole slab and PBEsol's orbitals, and rSE adds renormalised single excitations. A CCSD(T)-corrected value is RPA+rSE's on the slab, or failing that r²SCAN+rVV10's, plus CCSD(T)'s difference from it on a capped cluster."], "members": [{"member": "NH3", "note": "0.8 per nm²; N bonded to the surface's Hf at 2.42 Å, reaching below the outermost atoms; in r²SCAN+rVV10 its class is unchecked against measurements; in RPA+rSE its class is unchecked against measurements", "RPA+rSE": -1.06, "RPA": -0.94, "r²SCAN+rVV10": -1.06, "rev-vdW-DF2": -0.93, "RPBE-D3": -0.9, "HSE06-D3": -1.03, "ωB97M-V": -1.07}, {"member": "PH3", "note": "0.8 per nm²; P bonded to the surface's Hf at 2.98 Å, reaching below the outermost atoms; in r²SCAN+rVV10 its class is unchecked against measurements; in RPA+rSE its class is unchecked against measurements", "RPA+rSE": -0.62, "RPA": -0.46, "r²SCAN+rVV10": -0.59, "rev-vdW-DF2": -0.5, "RPBE-D3": -0.53, "HSE06-D3": -0.7, "ωB97M-V": -0.61}], "agreement": {"margin": 0.05, "all methods": {"on_each_member's_sign": {"agree": 2, "disagree": 0}, "on_each_pair's_order": {"agree": 1, "disagree": 0}}, "RPA against RPA+rSE": {"on_each_member's_sign": {"agree": 2, "disagree": 0}, "on_each_pair's_order": {"agree": 1, "disagree": 0}, "mean_difference": 0.14, "mean_absolute_difference_as_percent_of_the_mean_size": 16.7, "mean_absolute_difference_in_changes_between_members_as_percent_of_their_mean_size": 9.1}, "r²SCAN+rVV10 against RPA+rSE": {"on_each_member's_sign": {"agree": 2, "disagree": 0}, "on_each_pair's_order": {"agree": 1, "disagree": 0}, "mean_difference": 0.015, "mean_absolute_difference_as_percent_of_the_mean_size": 1.8, "mean_absolute_difference_in_changes_between_members_as_percent_of_their_mean_size": 6.8}, "rev-vdW-DF2 against RPA+rSE": {"on_each_member's_sign": {"agree": 2, "disagree": 0}, "on_each_pair's_order": {"agree": 1, "disagree": 0}, "mean_difference": 0.125, "mean_absolute_difference_as_percent_of_the_mean_size": 14.9, "mean_absolute_difference_in_changes_between_members_as_percent_of_their_mean_size": 2.3}, "RPBE-D3 against RPA+rSE": {"on_each_member's_sign": {"agree": 2, "disagree": 0}, "on_each_pair's_order": {"agree": 1, "disagree": 0}, "mean_difference": 0.125, "mean_absolute_difference_as_percent_of_the_mean_size": 14.9, "mean_absolute_difference_in_changes_between_members_as_percent_of_their_mean_size": 15.9}, "HSE06-D3 against RPA+rSE": {"on_each_member's_sign": {"agree": 2, "disagree": 0}, "on_each_pair's_order": {"agree": 1, "disagree": 0}, "mean_difference": -0.025, "mean_absolute_difference_as_percent_of_the_mean_size": 6.5, "mean_absolute_difference_in_changes_between_members_as_percent_of_their_mean_size": 25.0}, "ωB97M-V against RPA+rSE": {"on_each_member's_sign": {"agree": 2, "disagree": 0}, "on_each_pair's_order": {"agree": 1, "disagree": 0}, "mean_difference": 0.0, "mean_absolute_difference_as_percent_of_the_mean_size": 1.2, "mean_absolute_difference_in_changes_between_members_as_percent_of_their_mean_size": 4.5}}}]}